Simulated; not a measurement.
{"material": "I4/mmm Sr₄As₂O(101) on P-3m1 Ge₂Sb₂Te₅(0001)", "family": "junctions of semiconductors and insulators", "design": {"substrate": "Ge2Sb2Te5", "film": "Sr4As2O", "fit": 1}, "method": "One abrupt interface between two stoichiometric slabs in vacuum, at 0 K, with the film strained to the substrate. Indices are on the axes of each space group's standard setting. Each crystal was relaxed beforehand in r²SCAN+rVV10 in VASP. The learned potential PET-MAD ranked its faces and endings, and with D3 chose the arrangement, and but for magnetic metals and some other magnets set the film's thinning and inner displacements and each slab's far face, which DFT holds as they are. r²SCAN+rVV10 in our DFT code (PAW, 480 eV, dipole correction) relaxed up to 6 Å on each side of the interface, and the same atoms of each slab alone, for up to three pairs of endings. The values are those of the pair with the highest work of separation less the cost of its two cuts, which is the potential's less what the bare slabs gain in DFT. Band edges are those of the unstrained bulk crystals in HSE06, plus any spin–orbit shift from r²SCAN in VASP, lined up by the atoms' potentials in each slab's middle, and followed to the interface along any field there.", "check_against_measurements": {"summary": "The valence offsets were compared with published measurements on 103 pairs, whatever face was measured, and the conduction offsets on 40, many of them derived from measured gaps. They were 0.91 and 0.93 eV off (root mean square). Half of the valence offsets were within 0.38 eV, but 19 missed by over 1 eV, and the worst by 3.9 eV. Sorted afterwards, those with a face that is said to be made neutral by a partly filled plane, or with a warning of a field, did no better than predicting no change, and those with a gap of over 6 eV were about 1.2 eV off. The work and the dipole are unchecked. About a fifth of the library was added after this comparison: most of its magnets, ordered alloys and semimetals, every crystal of over 24 atoms, and those with Pr, Nd or a noble gas.", "properties": {"valence offset": {"bar": "missed, with a mean error in a change of 0.92 eV, against a bar of 0.35 and 1.76 for predicting no change", "least_change_taken_as_resolved": "0.95 eV"}, "conduction offset": {"bar": "missed, with a mean error in a change of 0.70 eV, against a bar of 0.35 and 1.42 for predicting no change", "least_change_taken_as_resolved": "0.95 eV"}}}, "known_limit": "Our DFT code often warns that a k-mesh, which is shifted off Γ, lacks the crystal's symmetry. For 107 bulk crystals with that warning, the HSE06 gaps were within 0.1 eV of VASP's. Its effect on the slabs is untested.", "warnings": ["Spin–orbit coupling may close or invert Ge₂Sb₂Te₅'s gap, which these edges don't allow for, so they may be out by a few tenths of an eV.", "Ge₂Sb₂Te₅ is a small ordered cell, which stands for a crystal whose mixed atoms are usually disordered. Its gap and band edges may differ from a random one's by a few tenths of an eV.", "Nothing tests how far the two crystals would react in time, or whether this interface could be grown. Other faces, endings or oxygen contents can give very different values."], "substrate": {"formula": "Ge2Sb2Te5", "space_group": "P-3m1", "lattice_lengths_A": [4.243, 4.243, 17.33], "face": "(0001)", "cells_in_the_ending": 1, "outer_planes_before_relaxing": "Te, Sb at 1.7 Å", "on_the_relaxed_bare_face": "each element's outermost atom lies at a depth of 0.0 Å for Te, 1.7 Å for Sb and 5.4 Å for Ge", "hse06_gap_eV": 0.33, "r2scan_rvv10_gap_without_spin_orbit_coupling_eV": 0.37, "spin_orbit_coupling_included": true, "bare_ionisation_energy_eV": 4.66, "bare_electron_affinity_eV": 4.33}, "film": {"formula": "Sr4As2O", "space_group": "I4/mmm", "lattice_lengths_A": [4.839, 4.839, 16.302], "face": "(101)", "cells_in_the_ending": 1, "outer_planes_before_relaxing": "Sr, As at 0.9 Å, Sr at 1.5 Å, As at 2.1 Å", "on_the_relaxed_bare_face": "each element's outermost atom lies at a depth of 0.0 Å for Sr, 0.7 Å for As and 3.2 Å for O", "note": "The lattice lengths are the unstrained crystal's, and the bare levels the strained film's.", "hse06_gap_eV": 1.75, "r2scan_rvv10_gap_without_spin_orbit_coupling_eV": 1.52, "spin_orbit_coupling_included": true, "bare_ionisation_energy_eV": 3.09, "bare_electron_affinity_eV": 1.34}, "fit": "3 cells of Sr₄As₂O(101) on 8 of Ge₂Sb₂Te₅(0001), with [13-1] along [5-4-10], in 124.7 Å² and 249 atoms; the film is strained by +1.3% and −0.2% in the plane and +0.0% along its normal", "values": {"valence_offset_eV": -0.11, "conduction_offset_eV": 1.3, "work_of_separation_J_per_m2": 0.61, "shortest_distance_across_A": 2.63, "interface_dipole_eV": -1.69, "alignment": "between types I and II, as the two valence edges are nearly level"}, "standard_errors": {}, "definitions": {"valence_offset_eV": "The film's valence edge less the substrate's.", "conduction_offset_eV": "The film's conduction edge less the substrate's.", "work_of_separation_J_per_m2": "The energy to part the interface into two relaxed slabs, with the film still strained.", "shortest_distance_across_A": "The shortest distance between an atom of the substrate and one of the film.", "interface_dipole_eV": "How far joining raises the film's levels against the substrate's, from where a common vacuum level puts them."}, "search": ["the learned potential PET-MAD, with D3's dispersion, relaxed 32 placings of 2 pairs of endings, and has a work of separation of 0.71 J/m² for this one", "Ge₂Sb₂Te₅ ends, before relaxing and in one cell of its face, in Te, Sb at 1.7 Å", "Sr₄As₂O ends, before relaxing and in one cell of its face, in Sr, As at 0.9 Å, Sr at 1.5 Å, As at 2.1 Å"], "other_endings": ["in the same DFT with Sr₄As₂O ending in SrO, Sr at 0.8 Å, As at 1.7 Å, Sr at 2.3 Å, which ranks 0.25 J/m² behind: valence offset +0.30 eV, conduction offset +1.71 eV, dipole −1.72 eV and work of separation 0.36 J/m², with a bare ionisation energy of 2.65 eV for Sr₄As₂O and O–Te nearest across (its joined cell's furthest atom, of O, moved 0.44 Å; less sure, for a field in a slab and charge in r²SCAN's own bands)"], "bonding": "shortest distance across 2.63 Å (As–Te, the film's atom first); contacts within 1.17 times their covalent radii and 0.7 Å of both atoms' shortest: As–Te 0.8 per nm² at 2.63 Å, Sr–Te 8.0 per nm² at 3.16–3.71 Å", "structure": {"cell_A": [[-2.122, 11.024, 0.0], [-10.608, -3.675, 0.0], [0.0, 0.0, 69.12]], "symbols": "Te Sb Te Ge Te Ge Te Sb Te Te Sb Te Ge Te Ge Te Sb Te Te Sb Te Ge Te Ge Te Sb Te Te Sb Te Ge Te Ge Te Sb Te Te Sb Te Ge Te Ge Te Sb Te Te Sb Te Ge Te Ge Te Sb Te Te Sb Te Ge Te Ge Te Sb Te Te Sb Te Ge Te Ge Te Sb Te Te Sb Te Ge Te Ge Te Sb Te Te Sb Te Ge Te Ge Te Sb Te Te Sb Te Ge Te Ge Te Sb Te Te Sb Te Ge Te Ge Te Sb Te Te Sb Te Ge Te Ge Te Sb Te Te Sb Te Ge Te Ge Te Sb Te Te Sb Te Ge Te Ge Te Sb Te Te Sb Te Ge Te Ge Te Sb Te Sr O Sr As Sr As Sr Sr O Sr As Sr As Sr Sr O Sr As Sr As Sr Sr O Sr As Sr As Sr Sr O Sr As Sr As Sr Sr O Sr As Sr As Sr Sr O Sr As Sr As Sr Sr O Sr As Sr As Sr Sr O Sr As Sr As Sr Sr O Sr As Sr As Sr Sr O Sr As Sr As Sr Sr O Sr As Sr As Sr Sr O Sr As Sr As Sr Sr O Sr As Sr As Sr Sr O Sr As Sr As Sr", "substrate_atoms": 144, "positions_from_the_learned_potential_A": [[-6.36, 1.23, 6.56], [-8.48, 0.0, 8.27], [-8.48, 2.45, 10.29], [-6.36, 1.22, 11.95], [-8.49, 0.0, 13.66], [-8.49, 2.45, 15.38], [-6.36, 1.22, 17.04], [-8.49, 0.0, 19.07], [-8.49, 2.45, 20.77], [-6.36, 1.22, 23.88], [-8.49, 0.0, 25.59], [-8.49, 2.45, 27.62], [-6.36, 1.22, 29.28], [-8.49, 0.0, 30.99], [-8.49, 2.45, 32.71], [-6.35, 1.25, 34.4], [-8.41, 0.02, 36.36], [-8.44, 2.45, 38.25], [-8.48, 4.9, 6.56], [-10.6, 3.68, 8.27], [-10.61, 6.13, 10.29], [-8.49, 4.9, 11.95], [-10.61, 3.67, 13.66], [-10.61, 6.12, 15.38], [-8.49, 4.9, 17.04], [-10.61, 3.67, 19.07], [-10.61, 6.12, 20.77], [-8.49, 4.9, 23.88], [-10.61, 3.67, 25.59], [-10.61, 6.12, 27.62], [-8.49, 4.9, 29.28], [-10.61, 3.67, 30.99], [-10.61, 6.12, 32.71], [-8.51, 4.92, 34.44], [-10.51, 3.68, 36.41], [-10.62, 6.08, 38.21], [-2.12, 1.23, 6.56], [-4.24, 0.0, 8.27], [-4.24, 2.45, 10.29], [-2.12, 1.22, 11.95], [-4.24, 0.0, 13.66], [-4.24, 2.45, 15.38], [-2.12, 1.22, 17.04], [-4.24, 0.0, 19.07], [-4.24, 2.45, 20.77], [-2.12, 1.22, 23.88], [-4.24, 0.0, 25.59], [-4.24, 2.45, 27.62], [-2.12, 1.22, 29.28], [-4.24, 0.0, 30.99], [-4.24, 2.45, 32.71], [-2.12, 1.17, 34.43], [-4.26, -0.04, 36.41], [-4.3, 2.45, 38.18], [-4.24, 4.9, 6.56], [-6.36, 3.68, 8.27], [-6.36, 6.13, 10.29], [-4.24, 4.9, 11.95], [-6.36, 3.67, 13.66], [-6.36, 6.12, 15.38], [-4.24, 4.9, 17.04], [-6.36, 3.67, 19.07], [-6.36, 6.12, 20.77], [-4.24, 4.9, 23.88], [-6.36, 3.67, 25.59], [-6.36, 6.12, 27.62], [-4.24, 4.9, 29.28], [-6.36, 3.67, 30.99], [-6.36, 6.12, 32.71], [-4.26, 4.94, 34.37], [-6.42, 3.62, 36.45], [-6.33, 6.12, 38.13], [-6.36, 8.58, 6.56], [-8.48, 7.35, 8.27], [-6.36, -1.22, 10.29], [-6.36, 8.57, 11.95], [-8.49, 7.35, 13.66], [-6.36, -1.22, 15.38], [-6.36, 8.57, 17.04], [-8.49, 7.35, 19.07], [-6.36, -1.22, 20.77], [-6.36, 8.57, 23.88], [-8.49, 7.35, 25.59], [-6.36, -1.22, 27.62], [-6.36, 8.57, 29.28], [-8.49, 7.35, 30.99], [-6.36, -1.22, 32.71], [-6.38, 8.58, 34.47], [-8.53, 7.39, 36.38], [-6.42, -1.17, 38.2], [-8.48, -2.45, 6.56], [-10.6, -3.67, 8.27], [-10.61, -1.22, 10.29], [-8.49, -2.45, 11.95], [0.0, 0.0, 13.66], [-10.61, -1.22, 15.38], [-8.49, -2.45, 17.04], [0.0, 0.0, 19.07], [-10.61, -1.22, 20.77], [-8.49, -2.45, 23.88], [0.0, 0.0, 25.59], [-10.61, -1.22, 27.62], [-8.49, -2.45, 29.28], [0.0, 0.0, 30.99], [-10.61, -1.22, 32.71], [-8.47, -2.44, 34.43], [-2.19, 10.97, 36.31], [-10.63, -1.21, 37.84], [-10.6, 1.23, 6.56], [-2.12, 3.68, 8.27], [-2.12, 6.13, 10.29], [-10.61, 1.22, 11.95], [-2.12, 3.67, 13.66], [-2.12, 6.12, 15.38], [-10.61, 1.22, 17.04], [-2.12, 3.67, 19.07], [-2.12, 6.12, 20.77], [-10.61, 1.22, 23.88], [-2.12, 3.67, 25.59], [-2.12, 6.12, 27.62], [-10.61, 1.22, 29.28], [-2.12, 3.67, 30.99], [-2.12, 6.12, 32.71], [-10.64, 1.23, 34.41], [-2.16, 3.81, 36.31], [-2.1, 6.07, 38.17], [-2.12, 8.58, 6.56], [-4.24, 7.35, 8.27], [-4.24, 9.8, 10.29], [-2.12, 8.57, 11.95], [-4.24, 7.35, 13.66], [-4.24, 9.8, 15.38], [-2.12, 8.57, 17.04], [-4.24, 7.35, 19.07], [-4.24, 9.8, 20.77], [-2.12, 8.57, 23.88], [-4.24, 7.35, 25.59], [-4.24, 9.8, 27.62], [-2.12, 8.57, 29.28], [-4.24, 7.35, 30.99], [-4.24, 9.8, 32.71], [-2.1, 8.53, 34.4], [-4.2, 7.3, 36.39], [-4.25, 9.81, 38.1], [-0.35, 1.67, 62.56], [-11.26, 7.28, 62.39], [-8.08, 2.98, 61.31], [-9.62, 0.3, 60.7], [-8.47, -2.6, 60.34], [-1.15, 0.28, 59.62], [-6.9, 0.14, 58.66], [-10.38, -1.0, 57.91], [-8.28, -2.26, 57.91], [-11.7, 6.5, 57.13], [-8.95, 1.48, 56.24], [-7.89, -1.59, 55.61], [-0.46, 1.47, 54.99], [-6.2, 1.35, 54.1], [-9.67, 0.23, 53.29], [-7.55, -0.99, 53.29], [-11.02, 7.69, 52.49], [-8.27, 2.67, 51.6], [-7.2, -0.4, 50.97], [-10.38, -1.02, 50.35], [-5.51, 2.54, 49.46], [-8.98, 1.42, 48.65], [-6.86, 0.2, 48.66], [-8.21, -2.14, 47.85], [-11.82, 6.32, 46.96], [-6.52, 0.8, 46.33], [-9.73, 0.13, 45.84], [-0.63, 1.2, 44.79], [-8.3, 2.62, 43.98], [-6.19, 1.37, 43.97], [-7.51, -1.02, 43.43], [-11.15, 7.4, 42.43], [-6.02, 1.57, 41.32], [-9.17, 1.12, 41.52], [-10.58, -1.34, 40.98], [-4.6, 4.12, 62.56], [-2.77, 2.38, 62.39], [-12.33, 5.43, 61.31], [-3.26, 6.43, 60.7], [-2.11, 3.52, 60.34], [-5.4, 2.73, 59.62], [-11.14, 2.59, 58.66], [-4.02, 5.12, 57.91], [-1.91, 3.87, 57.91], [-3.22, 1.6, 57.13], [-2.59, 7.61, 56.24], [-1.53, 4.54, 55.61], [-4.7, 3.92, 54.99], [-10.44, 3.8, 54.1], [-3.3, 6.36, 53.29], [-1.18, 5.14, 53.29], [-2.53, 2.79, 52.49], [-1.9, 8.8, 51.6], [-11.45, 2.05, 50.97], [-4.01, 5.11, 50.35], [-9.75, 4.99, 49.46], [-2.62, 7.55, 48.65], [-11.1, 2.65, 48.66], [-1.84, 3.98, 47.85], [-3.34, 1.42, 46.96], [-10.76, 3.25, 46.33], [-3.37, 6.24, 45.85], [-4.89, 3.66, 44.67], [-1.92, 8.76, 44.03], [-10.43, 3.83, 43.98], [-1.23, 5.15, 43.43], [-2.73, 2.53, 42.42], [-10.33, 4.06, 41.31], [-2.82, 7.27, 41.57], [-4.22, 4.86, 40.62], [-8.84, 6.57, 62.56], [-7.02, 4.83, 62.39], [-3.84, 0.53, 61.31], [-7.5, 8.88, 60.7], [-6.35, 5.97, 60.34], [-9.64, 5.18, 59.62], [-4.78, 8.71, 58.66], [-8.26, 7.57, 57.91], [-6.15, 6.32, 57.91], [-7.46, 4.05, 57.13], [-4.71, -0.97, 56.24], [-5.77, 6.99, 55.61], [-8.95, 6.37, 54.99], [-4.08, 9.93, 54.1], [-7.55, 8.81, 53.29], [-5.42, 7.59, 53.29], [-6.77, 5.24, 52.49], [-4.02, 0.23, 51.6], [-5.08, 8.18, 50.97], [-8.26, 7.56, 50.35], [-1.27, 0.09, 49.46], [-4.74, -1.03, 48.65], [-4.74, 8.78, 48.66], [-6.09, 6.43, 47.85], [-7.58, 3.87, 46.96], [-4.39, 9.37, 46.33], [-7.61, 8.69, 45.85], [-9.1, 6.09, 44.67], [-4.05, 0.18, 44.03], [-4.03, 10.0, 44.01], [-5.46, 7.53, 43.41], [-6.96, 4.95, 42.34], [-3.93, 10.19, 41.48], [-4.89, -1.36, 41.58], [-8.42, 7.29, 40.61]], "relaxed_positions_A": [[-6.36, 1.23, 6.56], [-8.48, 0.0, 8.27], [-8.48, 2.45, 10.29], [-6.36, 1.22, 11.95], [-8.49, 0.0, 13.66], [-8.49, 2.45, 15.38], [-6.36, 1.22, 17.04], [-8.49, 0.0, 19.07], [-8.49, 2.45, 20.77], [-6.36, 1.22, 23.88], [-8.49, 0.0, 25.59], [-8.49, 2.45, 27.62], [-6.36, 1.22, 29.28], [-8.49, 0.0, 30.99], [-8.49, 2.45, 32.71], [-6.36, 1.24, 34.36], [-8.41, 0.04, 36.6], [-8.58, 2.09, 38.97], [-8.48, 4.9, 6.56], [-10.6, 3.68, 8.27], [-10.61, 6.13, 10.29], [-8.49, 4.9, 11.95], [-10.61, 3.67, 13.66], [-10.61, 6.12, 15.38], [-8.49, 4.9, 17.04], [-10.61, 3.67, 19.07], [-10.61, 6.12, 20.77], [-8.49, 4.9, 23.88], [-10.61, 3.67, 25.59], [-10.61, 6.12, 27.62], [-8.49, 4.9, 29.28], [-10.61, 3.67, 30.99], [-10.61, 6.12, 32.71], [-8.51, 4.95, 34.39], [-10.09, 3.59, 36.59], [-10.53, 6.03, 38.13], [-2.12, 1.23, 6.56], [-4.24, 0.0, 8.27], [-4.24, 2.45, 10.29], [-2.12, 1.22, 11.95], [-4.24, 0.0, 13.66], [-4.24, 2.45, 15.38], [-2.12, 1.22, 17.04], [-4.24, 0.0, 19.07], [-4.24, 2.45, 20.77], [-2.12, 1.22, 23.88], [-4.24, 0.0, 25.59], [-4.24, 2.45, 27.62], [-2.12, 1.22, 29.28], [-4.24, 0.0, 30.99], [-4.24, 2.45, 32.71], [-2.13, 1.17, 34.4], [-4.26, -0.0, 36.39], [-4.34, 2.48, 38.07], [-4.24, 4.9, 6.56], [-6.36, 3.68, 8.27], [-6.36, 6.13, 10.29], [-4.24, 4.9, 11.95], [-6.36, 3.67, 13.66], [-6.36, 6.12, 15.38], [-4.24, 4.9, 17.04], [-6.36, 3.67, 19.07], [-6.36, 6.12, 20.77], [-4.24, 4.9, 23.88], [-6.36, 3.67, 25.59], [-6.36, 6.12, 27.62], [-4.24, 4.9, 29.28], [-6.36, 3.67, 30.99], [-6.36, 6.12, 32.71], [-4.28, 4.9, 34.34], [-6.67, 3.59, 36.47], [-6.36, 6.09, 38.04], [-6.36, 8.58, 6.56], [-8.48, 7.35, 8.27], [-6.36, -1.22, 10.29], [-6.36, 8.57, 11.95], [-8.49, 7.35, 13.66], [-6.36, -1.22, 15.38], [-6.36, 8.57, 17.04], [-8.49, 7.35, 19.07], [-6.36, -1.22, 20.77], [-6.36, 8.57, 23.88], [-8.49, 7.35, 25.59], [-6.36, -1.22, 27.62], [-6.36, 8.57, 29.28], [-8.49, 7.35, 30.99], [-6.36, -1.22, 32.71], [-6.37, 8.58, 34.41], [-8.5, 7.47, 36.37], [-6.29, -1.21, 38.34], [-8.48, -2.45, 6.56], [-10.6, -3.67, 8.27], [-10.61, -1.22, 10.29], [-8.49, -2.45, 11.95], [0.0, 0.0, 13.66], [-10.61, -1.22, 15.38], [-8.49, -2.45, 17.04], [0.0, 0.0, 19.07], [-10.61, -1.22, 20.77], [-8.49, -2.45, 23.88], [0.0, 0.0, 25.59], [-10.61, -1.22, 27.62], [-8.49, -2.45, 29.28], [0.0, 0.0, 30.99], [-10.61, -1.22, 32.71], [-8.47, -2.4, 34.42], [-2.17, 10.93, 36.2], [-10.68, -1.28, 37.79], [-10.6, 1.23, 6.56], [-2.12, 3.68, 8.27], [-2.12, 6.13, 10.29], [-10.61, 1.22, 11.95], [-2.12, 3.67, 13.66], [-2.12, 6.12, 15.38], [-10.61, 1.22, 17.04], [-2.12, 3.67, 19.07], [-2.12, 6.12, 20.77], [-10.61, 1.22, 23.88], [-2.12, 3.67, 25.59], [-2.12, 6.12, 27.62], [-10.61, 1.22, 29.28], [-2.12, 3.67, 30.99], [-2.12, 6.12, 32.71], [-10.62, 1.22, 34.37], [-2.17, 3.9, 36.3], [-2.13, 6.16, 38.26], [-2.12, 8.58, 6.56], [-4.24, 7.35, 8.27], [-4.24, 9.8, 10.29], [-2.12, 8.57, 11.95], [-4.24, 7.35, 13.66], [-4.24, 9.8, 15.38], [-2.12, 8.57, 17.04], [-4.24, 7.35, 19.07], [-4.24, 9.8, 20.77], [-2.12, 8.57, 23.88], [-4.24, 7.35, 25.59], [-4.24, 9.8, 27.62], [-2.12, 8.57, 29.28], [-4.24, 7.35, 30.99], [-4.24, 9.8, 32.71], [-2.1, 8.52, 34.35], [-4.12, 7.27, 36.39], [-4.23, 9.8, 38.03], [-0.35, 1.65, 62.46], [-11.26, 7.26, 62.3], [-8.08, 2.97, 61.22], [-9.62, 0.29, 60.61], [-8.47, -2.61, 60.24], [-1.15, 0.27, 59.53], [-6.89, 0.12, 58.57], [-10.38, -1.02, 57.82], [-8.27, -2.27, 57.81], [-11.7, 6.49, 57.04], [-8.95, 1.47, 56.15], [-7.89, -1.6, 55.52], [-0.45, 1.45, 54.9], [-6.19, 1.34, 54.01], [-9.66, 0.22, 53.2], [-7.54, -1.0, 53.2], [-11.01, 7.68, 52.4], [-8.26, 2.66, 51.51], [-7.2, -0.41, 50.88], [-10.38, -1.03, 50.26], [-5.51, 2.53, 49.37], [-8.98, 1.41, 48.56], [-6.85, 0.19, 48.56], [-8.2, -2.16, 47.76], [-11.82, 6.3, 46.87], [-6.51, 0.78, 46.24], [-9.7, 0.16, 45.61], [-0.62, 1.2, 44.75], [-8.26, 2.65, 43.92], [-6.18, 1.34, 43.84], [-7.42, -1.06, 43.37], [-11.11, 7.41, 42.33], [-5.88, 1.66, 41.34], [-9.11, 1.17, 41.38], [-10.57, -1.36, 40.95], [-4.59, 4.1, 62.46], [-2.77, 2.36, 62.3], [-12.32, 5.42, 61.22], [-3.25, 6.41, 60.61], [-2.1, 3.51, 60.24], [-5.39, 2.72, 59.53], [-11.14, 2.57, 58.57], [-4.01, 5.11, 57.82], [-1.91, 3.85, 57.81], [-3.21, 1.59, 57.04], [-2.58, 7.59, 56.15], [-1.52, 4.52, 55.52], [-4.7, 3.9, 54.9], [-10.44, 3.79, 54.01], [-3.3, 6.34, 53.2], [-1.18, 5.12, 53.2], [-2.52, 2.78, 52.4], [-1.9, 8.78, 51.51], [-11.44, 2.04, 50.88], [-4.01, 5.09, 50.26], [-9.75, 4.98, 49.37], [-2.61, 7.53, 48.56], [-11.1, 2.64, 48.56], [-1.84, 3.97, 47.76], [-3.33, 1.4, 46.87], [-10.75, 3.23, 46.24], [-3.35, 6.26, 45.7], [-4.86, 3.65, 44.67], [-1.91, 8.78, 43.95], [-10.43, 3.8, 43.85], [-1.29, 5.2, 43.36], [-2.71, 2.56, 42.33], [-10.32, 4.21, 41.36], [-2.77, 7.3, 41.41], [-4.22, 4.87, 40.57], [-8.84, 6.55, 62.46], [-7.01, 4.81, 62.3], [-3.84, 0.52, 61.22], [-7.5, 8.86, 60.61], [-6.35, 5.96, 60.24], [-9.64, 5.17, 59.53], [-4.77, 8.7, 58.57], [-8.26, 7.55, 57.82], [-6.15, 6.3, 57.81], [-7.46, 4.04, 57.04], [-4.7, -0.98, 56.15], [-5.76, 6.97, 55.52], [-8.94, 6.35, 54.9], [-4.07, 9.91, 54.01], [-7.54, 8.79, 53.2], [-5.42, 7.57, 53.2], [-6.77, 5.23, 52.4], [-4.02, 0.21, 51.51], [-5.08, 8.16, 50.88], [-8.25, 7.54, 50.26], [-1.26, 0.08, 49.37], [-4.73, -1.04, 48.56], [-4.73, 8.76, 48.56], [-6.08, 6.42, 47.76], [-7.57, 3.85, 46.87], [-4.39, 9.35, 46.24], [-7.58, 8.71, 45.7], [-9.08, 6.09, 44.68], [-4.01, 0.19, 43.94], [-4.04, 9.96, 43.88], [-5.43, 7.55, 43.33], [-6.93, 4.96, 42.29], [-3.9, 10.2, 41.39], [-4.86, -1.31, 41.39], [-8.37, 7.23, 40.61]], "largest_force_eV_per_A": 0.043}, "notes_on_the_results": {"warnings": ["Alone, the slab of Sr₄As₂O carries a field, by which its bare levels were moved 0.12 eV."]}, "run_times": ["structure search with the learned potential PET-MAD and D3 (249 atoms): 340 s on 16 vCPUs (AMD EPYC).", "r²SCAN+rVV10 potentials and edges of a bulk crystal in our DFT code, 2 runs (7 to 9 atoms): 9 s each on 16 vCPUs (AMD EPYC, Intel Xeon).", "HSE06 band edges of a bulk crystal in our DFT code, 2 runs (7 to 9 atoms): 8 to 17 s each on 16 vCPUs (AMD EPYC).", "r²SCAN+rVV10 relaxation of a slab in our DFT code, 2 runs (249 atoms): 2,727 to 4,452 s each on 60 vCPUs (AMD EPYC, Intel Xeon).", "r²SCAN+rVV10 single point of a slab in our DFT code, 2 runs (249 atoms): 477 to 1,149 s each on 60 vCPUs (AMD EPYC, Intel Xeon).", "r²SCAN+rVV10 relaxation of a slab in our DFT code, 3 runs (105 to 144 atoms): 127 to 212 s each on 16 vCPUs (AMD EPYC, Intel Xeon).", "r²SCAN+rVV10 single point of a slab in our DFT code, 3 runs (105 to 144 atoms): 80 to 170 s each on 16 vCPUs (AMD EPYC, Intel Xeon).", "r²SCAN+rVV10 relaxation of a slab in our DFT code, with no result as it stopped with an error, 4 runs: 612 to 1,347 s each on 16 vCPUs (AMD EPYC, Intel Xeon).", "r²SCAN+rVV10 single point of a slab in our DFT code, with no result as it stopped with an error, 4 runs: 535 to 949 s each on 16 vCPUs (AMD EPYC, Intel Xeon)."]}